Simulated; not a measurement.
{"material": "Fm-3m Rb₂S(110) on P4/nmm BiOF(001)", "family": "junctions of semiconductors and insulators", "design": {"substrate": "BiOF", "film": "Rb2S", "fit": 1}, "method": "One abrupt interface between two stoichiometric slabs in vacuum, at 0 K, with the film strained to the substrate. Indices are on the axes of each space group's standard setting. Each crystal was relaxed beforehand in r²SCAN+rVV10 in VASP. The learned potential PET-MAD ranked its faces and endings, and with D3 chose the arrangement, and but for magnetic metals and some other magnets set the film's thinning and inner displacements and each slab's far face, which DFT holds as they are. r²SCAN+rVV10 in our DFT code (PAW, 480 eV, dipole correction) relaxed up to 6 Å on each side of the interface, and the same atoms of each slab alone, for up to three pairs of endings. The values are those of the pair with the highest work of separation less the cost of its two cuts, which is the potential's less what the bare slabs gain in DFT. Band edges are those of the unstrained bulk crystals in HSE06, plus any spin–orbit shift, lined up by the atoms' potentials in each slab's middle, and followed to the interface along any field there. The spin–orbit shifts of BiOF are HSE06's own, on that build. They're how far the whole zone's edges move, against the mean potential, when the coupling is turned on. The spin–orbit shifts of Rb₂S are from r²SCAN in VASP.", "check_against_measurements": {"summary": "The valence offsets were compared with published measurements on 103 pairs, whatever face was measured, and the conduction offsets on 40, many of them derived from measured gaps. They were 0.91 and 0.93 eV off (root mean square). Half of the valence offsets were within 0.38 eV, but 19 missed by over 1 eV, and the worst by 3.9 eV. Sorted afterwards, those with a face that is said to be made neutral by a partly filled plane, or with a warning of a field, did no better than predicting no change, and those with a gap of over 6 eV were about 1.2 eV off. The work and the dipole are unchecked. About a fifth of the library was added after this comparison: most of its magnets, ordered alloys and semimetals, every crystal of over 24 atoms, and those with Pr, Nd or a noble gas.", "properties": {"valence offset": {"bar": "missed, with a mean error in a change of 0.92 eV, against a bar of 0.35 and 1.76 for predicting no change", "least_change_taken_as_resolved": "0.95 eV"}, "conduction offset": {"bar": "missed, with a mean error in a change of 0.70 eV, against a bar of 0.35 and 1.42 for predicting no change", "least_change_taken_as_resolved": "0.95 eV"}}}, "known_limit": "Our DFT code often warns that a k-mesh, which is shifted off Γ, lacks the crystal's symmetry. For 107 bulk crystals with that warning, the HSE06 gaps were within 0.1 eV of VASP's. Its effect on the slabs is untested.", "warnings": ["Nothing tests how far the two crystals would react in time, or whether this interface could be grown. Other faces, endings or oxygen contents can give very different values."], "caution": "Some of these results are doubtful; see the notes after them.", "substrate": {"formula": "BiOF", "space_group": "P4/nmm", "lattice_lengths_A": [3.729, 3.729, 6.179], "face": "(001)", "cells_in_the_ending": 1, "outer_planes_before_relaxing": "F, Bi at 0.8 Å, O₂ at 2.1 Å", "on_the_relaxed_bare_face": "each element's outermost atom lies at a depth of 0.0 Å for F, 0.8 Å for Bi and 2.1 Å for O", "hse06_gap_eV": 4.09, "r2scan_rvv10_gap_without_spin_orbit_coupling_eV": 3.78, "spin_orbit_coupling_included": true, "bare_ionisation_energy_eV": 7.49, "bare_electron_affinity_eV": 3.4}, "film": {"formula": "Rb2S", "space_group": "Fm-3m", "lattice_lengths_A": [7.717, 7.717, 7.717], "face": "(110)", "cells_in_the_ending": 1, "outer_planes_before_relaxing": "Rb₂S, Rb₂S at 2.7 Å", "on_the_relaxed_bare_face": "each element's outermost atom lies at a depth of 0.0 Å for Rb and 0.2 Å for S", "note": "The lattice lengths are the unstrained crystal's, and the bare levels the strained film's.", "hse06_gap_eV": 2.96, "r2scan_rvv10_gap_without_spin_orbit_coupling_eV": 2.27, "spin_orbit_coupling_included": true, "bare_ionisation_energy_eV": 4.14, "bare_electron_affinity_eV": 1.18}, "fit": "2 cells of Rb₂S(110) on 6 of BiOF(001), with [001] along [100], in 83.4 Å² and 150 atoms; the film is strained by +2.5% and −3.4% in the plane and +0.3% along its normal", "values": {"valence_offset_eV": 1.7, "conduction_offset_eV": 0.57, "work_of_separation_J_per_m2": 0.5, "shortest_distance_across_A": 2.61, "interface_dipole_eV": -1.65, "alignment": "staggered (type II), with the lower conduction edge in BiOF and the higher valence edge in Rb₂S"}, "standard_errors": {}, "definitions": {"valence_offset_eV": "The film's valence edge less the substrate's.", "conduction_offset_eV": "The film's conduction edge less the substrate's.", "work_of_separation_J_per_m2": "The energy to part the interface into two relaxed slabs, with the film still strained.", "shortest_distance_across_A": "The shortest distance between an atom of the substrate and one of the film.", "interface_dipole_eV": "How far joining raises the film's levels against the substrate's, from where a common vacuum level puts them."}, "search": ["the learned potential PET-MAD, with D3's dispersion, relaxed 32 placings, and has a work of separation of 0.58 J/m² for this one", "BiOF ends, before relaxing and in one cell of its face, in F, Bi at 0.8 Å, O₂ at 2.1 Å", "Rb₂S ends, before relaxing and in one cell of its face, in Rb₂S, Rb₂S at 2.7 Å"], "other_endings": [], "bonding": "shortest distance across 2.61 Å (S–Bi, the film's atom first); contacts within 1.17 times their covalent radii and 0.7 Å of both atoms' shortest: S–Bi 1.2 per nm² at 2.61 Å, Rb–F 7.2 per nm² at 2.66–3.02 Å", "structure": {"cell_A": [[7.458, 0.0, 0.0], [0.0, 11.187, 0.0], [0.0, 0.0, 50.4]], "symbols": "F Bi O O Bi F F Bi O O Bi F F Bi O O Bi F F Bi O O Bi F F Bi O O Bi F F Bi O O Bi F F Bi O O Bi F F Bi O O Bi F F Bi O O Bi F F Bi O O Bi F F Bi O O Bi F F Bi O O Bi F F Bi O O Bi F F Bi O O Bi F F Bi O O Bi F F Bi O O Bi F F Bi O O Bi F F Bi O O Bi F Rb Rb S Rb Rb S Rb Rb S Rb Rb S Rb Rb S Rb Rb S Rb Rb S Rb Rb S Rb Rb S Rb Rb S Rb Rb S Rb Rb S Rb Rb S Rb Rb S", "substrate_atoms": 108, "positions_from_the_learned_potential_A": [[2.0, 0.17, 7.34], [7.36, 1.75, 8.17], [7.44, 11.16, 9.48], [1.84, 1.85, 9.48], [1.82, 11.13, 10.76], [0.05, 1.94, 11.64], [1.86, 0.0, 13.52], [0.0, 1.86, 14.37], [0.0, 0.0, 15.66], [1.86, 1.86, 15.66], [1.86, 0.0, 16.96], [0.0, 1.86, 17.81], [2.01, 11.02, 19.75], [7.44, 1.92, 20.67], [0.04, 0.0, 21.97], [1.87, 1.83, 21.98], [1.86, 11.06, 23.15], [7.22, 2.1, 24.2], [2.0, 3.9, 7.34], [7.36, 5.47, 8.17], [7.44, 3.71, 9.48], [1.84, 5.58, 9.48], [1.82, 3.67, 10.76], [0.05, 5.67, 11.64], [1.86, 3.73, 13.52], [0.0, 5.59, 14.37], [0.0, 3.73, 15.66], [1.86, 5.59, 15.66], [1.86, 3.73, 16.96], [0.0, 5.59, 17.81], [1.9, 3.66, 19.73], [7.44, 5.53, 20.6], [0.05, 3.74, 21.88], [1.86, 5.61, 21.84], [1.87, 3.76, 23.09], [7.27, 5.56, 24.14], [2.0, 7.63, 7.34], [7.36, 9.2, 8.17], [7.44, 7.44, 9.48], [1.84, 9.3, 9.48], [1.82, 7.4, 10.76], [0.05, 9.4, 11.64], [1.86, 7.46, 13.52], [0.0, 9.32, 14.37], [0.0, 7.46, 15.66], [1.86, 9.32, 15.66], [1.86, 7.46, 16.96], [0.0, 9.32, 17.81], [1.7, 7.72, 19.69], [7.46, 9.27, 20.45], [0.01, 7.48, 21.83], [1.87, 9.33, 21.87], [1.89, 7.54, 23.1], [0.4, 9.17, 24.16], [5.73, 0.17, 7.34], [3.63, 1.75, 8.17], [3.71, 11.16, 9.48], [5.57, 1.85, 9.48], [5.55, 11.13, 10.76], [3.78, 1.94, 11.64], [5.59, 0.0, 13.52], [3.73, 1.86, 14.37], [3.73, 0.0, 15.66], [5.59, 1.86, 15.66], [5.59, 0.0, 16.96], [3.73, 1.86, 17.81], [5.45, 11.0, 19.71], [3.76, 1.93, 20.64], [3.71, 11.17, 21.95], [5.6, 1.77, 21.85], [5.6, 0.04, 23.12], [4.0, 2.07, 24.18], [5.73, 3.9, 7.34], [3.63, 5.47, 8.17], [3.71, 3.71, 9.48], [5.57, 5.58, 9.48], [5.55, 3.67, 10.76], [3.78, 5.67, 11.64], [5.59, 3.73, 13.52], [3.73, 5.59, 14.37], [3.73, 3.73, 15.66], [5.59, 5.59, 15.66], [5.59, 3.73, 16.96], [3.73, 5.59, 17.81], [5.57, 3.67, 19.78], [3.76, 5.5, 20.61], [3.69, 3.74, 21.9], [5.6, 5.67, 21.81], [5.6, 3.85, 23.94], [3.94, 5.61, 24.12], [5.73, 7.63, 7.34], [3.63, 9.2, 8.17], [3.71, 7.44, 9.48], [5.57, 9.3, 9.48], [5.55, 7.4, 10.76], [3.78, 9.4, 11.64], [5.59, 7.46, 13.52], [3.73, 9.32, 14.37], [3.73, 7.46, 15.66], [5.59, 9.32, 15.66], [5.59, 7.46, 16.96], [3.73, 9.32, 17.81], [5.74, 7.75, 19.69], [3.75, 9.41, 20.47], [3.72, 7.46, 21.81], [5.6, 9.36, 21.89], [5.57, 7.47, 23.03], [3.43, 9.06, 24.13], [7.35, 6.99, 43.04], [3.8, 6.99, 43.06], [5.57, 4.19, 42.85], [3.68, 4.19, 40.23], [0.02, 4.19, 40.23], [1.85, 6.99, 40.37], [7.43, 6.99, 37.54], [3.73, 6.99, 37.54], [5.58, 4.19, 37.54], [3.7, 4.19, 34.8], [0.0, 4.19, 34.8], [1.85, 6.98, 34.8], [7.43, 6.99, 32.07], [3.73, 6.99, 32.07], [5.58, 4.19, 32.07], [3.69, 4.21, 29.28], [0.0, 4.23, 29.26], [1.85, 6.94, 29.26], [7.45, 7.26, 26.39], [3.75, 7.21, 26.43], [5.56, 4.05, 26.55], [7.35, 1.4, 43.04], [3.8, 1.4, 43.06], [5.57, 9.79, 42.85], [3.68, 9.78, 40.23], [0.02, 9.78, 40.23], [1.85, 1.4, 40.37], [7.43, 1.39, 37.54], [3.73, 1.39, 37.54], [5.58, 9.78, 37.54], [3.7, 9.78, 34.8], [0.0, 9.78, 34.8], [1.85, 1.39, 34.8], [7.43, 1.39, 32.07], [3.73, 1.39, 32.07], [5.58, 9.78, 32.07], [3.63, 9.76, 29.45], [0.07, 9.76, 29.45], [1.85, 1.46, 29.39], [7.41, 1.22, 26.71], [3.72, 1.2, 26.68], [5.58, 9.81, 26.96]], "relaxed_positions_A": [[2.0, 0.17, 7.34], [7.36, 1.75, 8.17], [7.44, 11.16, 9.48], [1.84, 1.85, 9.48], [1.82, 11.13, 10.76], [0.05, 1.94, 11.64], [1.86, 0.0, 13.52], [0.0, 1.86, 14.37], [0.0, 0.0, 15.66], [1.86, 1.86, 15.66], [1.86, 0.0, 16.96], [0.0, 1.86, 17.81], [1.87, 11.03, 19.72], [7.44, 1.9, 20.65], [0.04, -0.02, 21.95], [1.87, 1.82, 21.97], [1.87, 11.05, 23.15], [7.21, 2.08, 24.15], [2.0, 3.9, 7.34], [7.36, 5.47, 8.17], [7.44, 3.71, 9.48], [1.84, 5.58, 9.48], [1.82, 3.67, 10.76], [0.05, 5.67, 11.64], [1.86, 3.73, 13.52], [0.0, 5.59, 14.37], [0.0, 3.73, 15.66], [1.86, 5.59, 15.66], [1.86, 3.73, 16.96], [0.0, 5.59, 17.81], [1.87, 3.69, 19.68], [7.43, 5.51, 20.59], [0.06, 3.73, 21.86], [1.87, 5.6, 21.83], [1.87, 3.75, 23.08], [7.29, 5.58, 24.06], [2.0, 7.63, 7.34], [7.36, 9.2, 8.17], [7.44, 7.44, 9.48], [1.84, 9.3, 9.48], [1.82, 7.4, 10.76], [0.05, 9.4, 11.64], [1.86, 7.46, 13.52], [0.0, 9.32, 14.37], [0.0, 7.46, 15.66], [1.86, 9.32, 15.66], [1.86, 7.46, 16.96], [0.0, 9.32, 17.81], [1.85, 7.71, 19.67], [7.45, 9.33, 20.46], [0.02, 7.47, 21.81], [1.87, 9.32, 21.84], [1.87, 7.52, 23.08], [0.35, 9.14, 24.09], [5.73, 0.17, 7.34], [3.63, 1.75, 8.17], [3.71, 11.16, 9.48], [5.57, 1.85, 9.48], [5.55, 11.13, 10.76], [3.78, 1.94, 11.64], [5.59, 0.0, 13.52], [3.73, 1.86, 14.37], [3.73, 0.0, 15.66], [5.59, 1.86, 15.66], [5.59, 0.0, 16.96], [3.73, 1.86, 17.81], [5.58, 11.0, 19.69], [3.76, 1.9, 20.65], [3.7, 11.16, 21.94], [5.6, 1.76, 21.84], [5.6, 0.01, 23.12], [3.99, 2.07, 24.15], [5.73, 3.9, 7.34], [3.63, 5.47, 8.17], [3.71, 3.71, 9.48], [5.57, 5.58, 9.48], [5.55, 3.67, 10.76], [3.78, 5.67, 11.64], [5.59, 3.73, 13.52], [3.73, 5.59, 14.37], [3.73, 3.73, 15.66], [5.59, 5.59, 15.66], [5.59, 3.73, 16.96], [3.73, 5.59, 17.81], [5.59, 3.67, 19.74], [3.76, 5.51, 20.59], [3.67, 3.73, 21.86], [5.6, 5.67, 21.79], [5.6, 3.84, 23.9], [3.9, 5.59, 24.05], [5.73, 7.63, 7.34], [3.63, 9.2, 8.17], [3.71, 7.44, 9.48], [5.57, 9.3, 9.48], [5.55, 7.4, 10.76], [3.78, 9.4, 11.64], [5.59, 7.46, 13.52], [3.73, 9.32, 14.37], [3.73, 7.46, 15.66], [5.59, 9.32, 15.66], [5.59, 7.46, 16.96], [3.73, 9.32, 17.81], [5.6, 7.74, 19.66], [3.74, 9.33, 20.46], [3.72, 7.46, 21.81], [5.6, 9.35, 21.88], [5.59, 7.46, 23.02], [3.4, 9.13, 24.08], [7.35, 7.0, 43.02], [3.8, 7.01, 43.03], [5.58, 4.21, 42.82], [3.68, 4.2, 40.2], [0.03, 4.21, 40.21], [1.85, 7.0, 40.34], [7.43, 7.0, 37.52], [3.73, 7.0, 37.52], [5.58, 4.2, 37.52], [3.7, 4.2, 34.78], [0.0, 4.2, 34.78], [1.85, 7.0, 34.78], [7.43, 7.0, 32.04], [3.73, 7.0, 32.04], [5.58, 4.2, 32.04], [3.71, 4.23, 29.26], [0.0, 4.23, 29.26], [1.86, 6.95, 29.21], [7.43, 7.23, 26.38], [3.75, 7.22, 26.39], [5.59, 4.08, 26.5], [7.35, 1.41, 43.02], [3.8, 1.41, 43.03], [5.58, 9.8, 42.82], [3.68, 9.8, 40.2], [0.03, 9.8, 40.21], [1.85, 1.41, 40.34], [7.43, 1.41, 37.52], [3.73, 1.41, 37.52], [5.58, 9.79, 37.52], [3.7, 9.8, 34.78], [0.0, 9.8, 34.78], [1.85, 1.4, 34.78], [7.43, 1.41, 32.04], [3.73, 1.41, 32.04], [5.58, 9.79, 32.04], [3.65, 9.77, 29.42], [0.06, 9.77, 29.42], [1.85, 1.47, 29.34], [7.42, 1.23, 26.66], [3.74, 1.24, 26.66], [5.58, 9.82, 26.89]], "largest_force_eV_per_A": 0.057}, "notes_on_the_results": {"warnings": ["The comparison with measurements had no search of the whole zone, and took every spin–orbit shift from r²SCAN, so it doesn't test how the edges of BiOF are found here."]}, "run_times": ["structure search with the learned potential PET-MAD and D3 (150 atoms): 540 s on 16 vCPUs (AMD EPYC).", "r²SCAN+rVV10 potentials and edges of a bulk crystal in our DFT code, 2 runs (3 to 6 atoms): 4 s each on 16 vCPUs (AMD EPYC).", "HSE06 band edges of a bulk crystal in our DFT code, 2 runs (3 to 6 atoms): 5 to 6 s each on 16 vCPUs (AMD EPYC).", "r²SCAN+rVV10 relaxation of a slab in our DFT code, 3 runs (42 to 150 atoms): 42 to 697 s each on 16 vCPUs (AMD EPYC, Intel Xeon).", "r²SCAN+rVV10 single point of a slab in our DFT code, 3 runs (42 to 150 atoms): 37 to 343 s each on 16 vCPUs (AMD EPYC, Intel Xeon).", "HSE06 band edges of BiOF, at listed points and over the zone, in our DFT code (6 atoms): 12 s on 16 vCPUs (AMD EPYC).", "HSE06 band edges of BiOF over the zone, without and with spin–orbit coupling, each started from r²SCAN, in our DFT code (6 atoms): 38 s on 16 vCPUs (Intel Xeon).", "HSE06 band edges of Rb₂S, at listed points and over the zone, in our DFT code (3 atoms): 8 s on 16 vCPUs (Intel Xeon)."]}